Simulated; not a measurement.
{"formula": "Sr4MgSi2N6", "space_group": "Fddd", "property": "phonon spectrum", "method": {"name": "harmonic phonons by finite displacements in r²SCAN", "program": "The DFT code for the forces and phonopy 4.13 for the interpolation, with our own scripts for the force constants and sums", "known_error": "In our tests of r²SCAN on insulators without moments, the highest optical frequency at Γ, without any longitudinal shift, was typically 1.3% from the measured one (91 crystals) and the entropy at 298 K 1.2% (62), with nine in ten within about 6 and 4%, but one soft polar mode was 30% too low."}, "notes": ["The force constants are from frozen waves at 5 distinct wavevectors, on a superlattice that is at least 13 Å across.", "The LO–TO splitting is from Born charges and ε∞ found by perturbation theory with r²SCAN.", "The optical frequencies at Γ are without the shift of the longitudinal modes.", "The sums over the modes are given whether or not the crystal survives to each temperature, and leave out anharmonicity and thermal expansion.", "An instability between the calculated wavevectors could be missed, as could a weak one to a uniform strain.", "The Debye temperature is that of a Debye spectrum with the same mean frequency, and can lie far from the usual one, which rests on the sound waves.", "The dispersion's lines are in the reciprocal axes of the conventional cell, and run from Γ up to the wave that doubles the primitive cell. A point with * is interpolated, which is least sure for the lowest branches, and can make a real mode imaginary. At ζ = 0 the longitudinal modes have their shift for that direction.", "Wavevectors q are in the reciprocal axes of the conventional cell.", "The remaining notes are on the crystal's structure and ground state.", "The gap in r²SCAN is typically 20 to 30% too narrow, by our tests."], "values": {"has_imaginary_modes": false, "highest_frequency_cm-1": 927, "optical_frequencies_at_gamma_cm-1": [58, 60, 88, 100, 104, 104, 105, 107, 108, 112, 113, 120, 135, 137, 142, 146, 155, 165, 166, 168, 172, 178, 181, 182, 209, 221, 221, 221, 233, 237, 238, 243, 251, 251, 256, 274, 285, 352, 356, 356, 358, 364, 373, 420, 422, 436, 439, 441, 445, 459, 460, 468, 471, 491, 492, 537, 550, 602, 605, 611, 612, 696, 697, 708, 708, 717, 719, 800, 802, 808, 810, 843, 867, 890, 907], "highest_longitudinal_frequency_at_gamma_cm-1": 927, "frequencies_at_zone_boundary_cm-1": {"q = (0, 0, 1)": [41, 41, 46, 46, 86, 86, 98, 98, 106, 106, 108, 108, 118, 118, 125, 125, 138, 138, 150, 150, 154, 154, 164, 164, 181, 181, 212, 212, 224, 224, 239, 239, 241, 241, 254, 254, 257, 257, 281, 281, 356, 356, 365, 365, 373, 373, 421, 421, 440, 440, 442, 442, 453, 453, 475, 475, 491, 491, 552, 552, 604, 604, 611, 611, 695, 695, 709, 709, 718, 718, 801, 801, 809, 809, 876, 876, 920, 920], "q = (0, 1, 0)": [61, 61, 86, 86, 88, 88, 97, 97, 109, 109, 126, 126, 134, 134, 136, 136, 140, 140, 145, 145, 156, 156, 162, 162, 168, 168, 197, 197, 212, 212, 221, 221, 242, 242, 255, 255, 275, 275, 276, 276, 302, 302, 349, 349, 415, 415, 418, 418, 440, 440, 450, 450, 457, 457, 458, 458, 492, 492, 540, 540, 600, 600, 608, 608, 715, 715, 723, 723, 739, 739, 802, 802, 814, 814, 864, 864, 882, 882], "q = (1/2, 1/2, 1/2)": [66, 75, 78, 89, 90, 94, 95, 100, 103, 111, 111, 124, 124, 128, 130, 133, 135, 142, 143, 153, 154, 159, 170, 170, 176, 180, 198, 206, 212, 212, 223, 227, 254, 258, 263, 267, 274, 285, 296, 298, 303, 303, 330, 330, 350, 357, 382, 384, 429, 430, 467, 467, 473, 474, 477, 503, 530, 539, 539, 540, 593, 594, 606, 609, 699, 700, 720, 722, 729, 743, 814, 818, 822, 839, 854, 867, 873, 880], "q = (1, 0, 0)": [66, 66, 83, 83, 94, 94, 98, 98, 104, 104, 120, 120, 134, 134, 136, 136, 139, 139, 144, 144, 145, 145, 175, 175, 188, 188, 191, 191, 204, 204, 215, 215, 241, 241, 254, 254, 269, 269, 280, 280, 302, 302, 357, 357, 418, 418, 421, 421, 442, 442, 448, 448, 453, 453, 458, 458, 492, 492, 540, 540, 600, 600, 608, 608, 715, 715, 725, 725, 729, 729, 802, 802, 814, 814, 870, 870, 880, 880]}, "dispersion_cm-1": {"(ζ, 0, 0)": {"ζ = 0": [0, 0, 0, 58, 68, 88, 100, 104, 104, 105, 107, 111, 112, 113, 119, 135, 137, 142, 155, 163, 165, 168, 172, 178, 181, 182, 196, 209, 221, 221, 221, 233, 237, 238, 243, 251, 251, 256, 274, 285, 352, 356, 356, 358, 364, 373, 422, 436, 439, 441, 443, 445, 459, 460, 468, 471, 491, 537, 538, 550, 602, 605, 611, 612, 697, 708, 708, 717, 719, 738, 802, 808, 810, 843, 867, 878, 890, 907], "ζ = 1/2*": [52, 64, 84, 85, 94, 96, 100, 100, 103, 105, 109, 112, 121, 125, 127, 136, 138, 139, 155, 156, 161, 168, 174, 176, 176, 177, 198, 203, 205, 205, 219, 224, 253, 255, 264, 267, 276, 286, 301, 301, 302, 303, 327, 330, 335, 346, 394, 394, 429, 430, 465, 471, 474, 474, 474, 508, 526, 539, 539, 540, 595, 595, 605, 605, 705, 719, 719, 719, 724, 733, 815, 820, 820, 838, 848, 867, 881, 886], "ζ = 1": [66, 66, 83, 83, 94, 94, 98, 98, 104, 104, 120, 120, 134, 134, 136, 136, 139, 139, 144, 144, 145, 145, 175, 175, 188, 188, 191, 191, 204, 204, 215, 215, 241, 241, 254, 254, 269, 269, 280, 280, 302, 302, 357, 357, 418, 418, 421, 421, 442, 442, 448, 448, 453, 453, 458, 458, 492, 492, 540, 540, 600, 600, 608, 608, 715, 715, 725, 725, 729, 729, 802, 802, 814, 814, 870, 870, 880, 880]}, "(0, ζ, 0)": {"ζ = 0": [0, 0, 0, 60, 60, 88, 100, 104, 104, 107, 107, 108, 112, 113, 119, 135, 137, 142, 146, 155, 165, 166, 168, 172, 178, 181, 182, 221, 221, 221, 229, 233, 237, 243, 250, 251, 256, 274, 285, 308, 352, 356, 356, 358, 364, 373, 420, 422, 438, 439, 445, 459, 460, 460, 468, 471, 491, 491, 537, 550, 602, 605, 611, 612, 696, 697, 708, 717, 719, 768, 800, 802, 809, 810, 843, 867, 890, 907], "ζ = 1/2*": [33, 43, 72, 88, 92, 93, 96, 96, 97, 107, 110, 114, 115, 124, 129, 138, 139, 140, 150, 153, 154, 158, 163, 166, 170, 187, 194, 200, 210, 224, 228, 230, 243, 249, 249, 252, 258, 269, 283, 298, 327, 329, 344, 358, 395, 395, 420, 420, 439, 441, 445, 454, 458, 461, 463, 465, 491, 492, 536, 547, 603, 604, 605, 607, 706, 708, 719, 720, 722, 759, 801, 802, 811, 812, 848, 873, 887, 891], "ζ = 1": [61, 61, 86, 86, 88, 88, 97, 97, 109, 109, 126, 126, 134, 134, 136, 136, 140, 140, 145, 145, 156, 156, 162, 162, 168, 168, 197, 197, 212, 212, 221, 221, 242, 242, 255, 255, 275, 275, 276, 276, 302, 302, 349, 349, 415, 415, 418, 418, 440, 440, 450, 450, 457, 457, 458, 458, 492, 492, 540, 540, 600, 600, 608, 608, 715, 715, 723, 723, 739, 739, 802, 802, 814, 814, 864, 864, 882, 882]}, "(0, 0, ζ)": {"ζ = 0": [0, 0, 0, 58, 60, 88, 100, 104, 104, 105, 108, 112, 113, 119, 126, 135, 137, 142, 146, 155, 165, 166, 168, 172, 181, 182, 209, 221, 221, 221, 233, 237, 238, 243, 251, 251, 252, 256, 274, 290, 352, 356, 356, 358, 373, 389, 420, 422, 436, 439, 441, 445, 459, 460, 469, 471, 491, 491, 550, 551, 602, 605, 612, 612, 696, 697, 708, 708, 717, 719, 800, 802, 808, 810, 867, 890, 907, 927], "ζ = 1/2*": [22, 25, 54, 55, 57, 86, 97, 100, 103, 105, 106, 114, 115, 120, 126, 136, 142, 142, 147, 152, 156, 160, 161, 174, 178, 178, 210, 216, 223, 228, 229, 238, 239, 249, 250, 253, 253, 257, 276, 287, 354, 356, 359, 363, 371, 384, 420, 422, 438, 440, 441, 444, 456, 456, 472, 474, 491, 491, 551, 551, 603, 605, 612, 612, 695, 696, 708, 709, 717, 719, 801, 802, 808, 809, 870, 884, 912, 925], "ζ = 1": [41, 41, 46, 46, 86, 86, 98, 98, 106, 106, 108, 108, 118, 118, 125, 125, 138, 138, 150, 150, 154, 154, 164, 164, 181, 181, 212, 212, 224, 224, 239, 239, 241, 241, 254, 254, 257, 257, 281, 281, 356, 356, 365, 365, 373, 373, 421, 421, 440, 440, 442, 442, 453, 453, 475, 475, 491, 491, 552, 552, 604, 604, 611, 611, 695, 695, 709, 709, 718, 718, 801, 801, 809, 809, 876, 876, 920, 920]}}, "density_of_states": {"bin_width_cm-1": 50, "percent_of_modes": [1, 9, 15, 11, 8, 8, 5, 4, 5, 7, 5, 1, 4, 0, 7, 0, 5, 5, 0]}, "mean_frequency_cm-1": 369, "mean_frequency_by_element_cm-1": {"Sr": 134, "Mg": 307, "Si": 510, "N": 488}, "debye_temperature_of_the_mean_frequency_K": 707, "widest_gap_cm-1": 83, "branch_groups": [{"branches": 60, "range_cm-1": [0, 552], "kinetic_energy_percent": {"Sr": 40, "N": 39, "Si": 12}}, {"branches": 4, "range_cm-1": [593, 612], "kinetic_energy_percent": {"N": 79, "Si": 21}}, {"branches": 6, "range_cm-1": [695, 768], "kinetic_energy_percent": {"N": 69, "Si": 30}}, {"branches": 8, "range_cm-1": [800, 927], "kinetic_energy_percent": {"N": 70, "Si": 30}}], "zero_point_energy_meV_per_atom": 68.5, "vibrational_free_energy_meV_per_atom": {"50 K": 68, "100 K": 66, "200 K": 56, "298 K": 38, "600 K": -52, "1000 K": -227}, "vibrational_entropy_J_per_K_mol_atoms": {"50 K": 1.6, "100 K": 5.8, "200 K": 14.1, "298 K": 20.9, "600 K": 35.6, "1000 K": 47.6}, "isochoric_heat_capacity_J_per_K_mol_atoms": {"50 K": 3.7, "100 K": 8.8, "200 K": 15.1, "298 K": 18.7, "600 K": 22.9, "1000 K": 24.1}, "isochoric_specific_heat_at_298_K_J_per_g_K": 0.472, "mean_on_site_force_constant_N_per_m": {"Sr": 110, "Mg": 154, "Si": 528, "N": 239}, "rms_displacement_along_one_axis_at_298_K_Å": {"Sr": 0.088, "Mg": 0.082, "Si": 0.067, "N": 0.088}, "rms_displacement_along_one_axis_at_0_K_Å": {"Sr": 0.041, "Mg": 0.052, "Si": 0.041, "N": 0.058}, "rms_displacement_by_axis_at_298_K_Å": {"Sr": {"a": 0.095, "b": 0.08, "c": 0.087}, "Mg": {"a": 0.07, "b": 0.097, "c": 0.078}, "Si": {"a": 0.065, "b": 0.07, "c": 0.067}, "N": {"a": 0.079, "b": 0.089, "c": 0.094}}}, "structure": {"origin_choice": 2, "cell": {"a": 7.737, "b": 10.449, "c": 19.828}, "sites": [["Sr", "16g", 0.125, 0.125, 0.2912], ["Sr", "16g", 0.125, 0.125, 0.4741], ["Mg", "8a", 0.125, 0.125, 0.125], ["Si", "16e", 0.4675, 0.125, 0.125], ["N", "16f", 0.125, 0.4979, 0.125], ["N", "32h", 0.0871, 0.3707, 0.4456]], "relaxed_in": "r²SCAN", "starting_structure": "a guess, made by putting other elements into another crystal's structure, and relaxing or resizing it with learned potentials"}, "ground_state": {"method": "r²SCAN", "program": "dft", "energy_above_hull_meV_per_atom": 0, "magnetic_order": "none"}, "notes_on_the_results": {"notes": ["The zone's boundary is listed only where a wave doubles the cell. The softest mode there has 78% of its kinetic energy on Sr and 11% on N, and moves the atoms mostly along a. Sr moves furthest."]}, "run_times": {"this_property": ["r²SCAN single point (26 atoms, 72 k-points): 29 s on 4 vCPUs (AMD EPYC).", "r²SCAN single point, 94 runs: from 15 s (26 atoms, 72 k-points) to 49 s (52 atoms, 36 k-points) on 16 vCPUs (AMD EPYC), summing to 49 min.", "r²SCAN DFPT permittivity and Born charges with their ground state (26 atoms, 48 k-points, further k-points of its own for the field's response): 25 s on 16 vCPUs (AMD EPYC).", "phonopy, phonon spectrum and thermal properties from given force constants (26 atoms): 6 s on 4 vCPUs (AMD EPYC).", "phonopy, phonon density of states from given force constants (26 atoms): 3 s on 4 vCPUs (AMD EPYC).", "phonopy, phonon dispersion from given force constants (26 atoms): 2 s on 4 vCPUs (AMD EPYC).", "Together these used 13 vCPU-hours."]}}